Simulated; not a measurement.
{"title": "Diffusion of Cr through ordered Ta₄N₃, as an interstitial", "series": ["Cr in conducting nitrides, between the sites", "Guests in ordered Ta₄N₃, between the sites"], "method": "Plane-wave PAW DFT in our DFT code, in a neutral periodic cell of the ideal crystal, of fixed size, at 0 K, with no zero-point energy or spin–orbit coupling. The learned potential PET-MAD-S 1.6 proposed starting structures, and gives none of the values. r²SCAN relaxed them with quicker settings: a 2×2×2 k-mesh, a smearing of 0.2 eV, coarser grids, larger cores for a host's late metals, and plane waves that fade out around 390 eV. r²SCAN's energies are single points at those structures, on a 6×6×6 mesh (interpolated from a coarser one) with that cutoff at 510 eV and a search for lower electronic and magnetic states, and are extrapolated from a smearing of 0.1 eV to none. PBEsol, RPBE and optB86b-vdW gave single points on the coarse mesh, with spin only where r²SCAN has moments and with those structures stretched to each one's own lattice, and take r²SCAN's correction for the mesh. Tantalum has 13 valence electrons.", "search": "Since a low form had been set aside, a wider search let a displaced atom go about 6.1 Å from the guest, in place of 4.7. That one isn't kept. In the one that is, the potential found 24 forms and tried 136 paths between them. Over all the searches, r²SCAN made 60 relaxations, screened the saddles that could matter by single points, and made 37 climbing-image elastic bands, from bent starts. No saddle's vibrations were calculated. The search lets the guest push out a host atom that stays near, but adds no other defect to the ideal crystal. This is diffusion through the perfect lattice, while in a real film grain boundaries are often much faster.", "definitions": "The migration barrier is the highest saddle of the lowest path found on which the guest can travel without end, over the defect's lowest form. The highest saddle over the guest's own element is the solution energy plus the barrier. The guest comes from body-centred cubic Cr, begun antiferromagnetic, whose atoms' moments, in μB, are 2.5 in r²SCAN, 0.0 in PBEsol, 1.4 in RPBE and 0.8 in optB86b-vdW. A relaxation volume is by how much the defect would swell the crystal at a fixed shape (which the bulk modulus also assumes), and directions are on the conventional cell's three axes.", "known_errors": "Interstitials' barriers in compounds haven't been checked against measurements. In tests, a final mesh 1.6 times as dense moved 9 barriers by 0.01 eV on average (0.4% of their size, and 0.03 eV at most), and 21 vacancies' formation energies by 0.03 eV on average (1.4% of their size, and 0.13 eV at most). Cells of twice the size moved 14 barriers by 0.09 eV on average (3.0% of their size, and 0.39 eV at most), and 12 vacancies' formation energies by 0.07 eV on average (2.3% of their size, and 0.29 eV at most). VASP in our DFT code's place moved 7 barriers by 0.01 eV on average (0.3% of their size, and 0.02 eV at most), and 4 vacancies' formation energies by 0.01 eV on average (0.3% of their size, and 0.02 eV at most). The search can miss a lower path or form. Of 53 routes that a test searched again, twice as hard and with other potentials, 4 ended with a saddle or a resting form over 0.1 eV lower, and 2 with one that much higher, by up to 23% of the barrier. ", "doubts": ["Some of these results are doubtful; see the notes after them."], "host": {"name": "ordered Ta₄N₃", "structure": "Nb₄N₃ type, which is rock salt with ordered vacancies on a quarter of the nitrogen sites", "space_group": "I4/mmm (139)", "r²SCAN lattice constants, Å": [4.381, 4.381, 8.578], "r²SCAN bulk modulus, GPa": 324, "supercell": "112 sites, at least 12.26 Å from their images", "formation energy, eV per atom": {"r²SCAN": -1.06, "PBEsol": -1.1, "RPBE": -0.75, "optB86b-vdW": -1.09}, "r²SCAN mean Bader charges, e": {"Ta": 1.41, "N": -1.89}}, "values": {"migration barrier, eV": {"r²SCAN": 2.39, "PBEsol": 2.63, "RPBE": 2.24, "optB86b-vdW": 2.46}, "solution energy, eV": {"r²SCAN": 6.28, "PBEsol": 5.79, "RPBE": 5.77, "optB86b-vdW": 5.7}, "highest saddle over the guest's own element, eV": {"r²SCAN": 8.67, "PBEsol": 8.42, "RPBE": 8.0, "optB86b-vdW": 8.16}, "directions": "That barrier is for travel in all three dimensions.", "agreement": "r²SCAN, PBEsol, RPBE and optB86b-vdW put the migration barrier from 2.24 to 2.63 eV, a spread of 16% of r²SCAN's value."}, "rates": {"about": "Each is log₁₀ of a rate in s⁻¹, as ν exp(−E/kT) with that functional's energy. ν is 9.8 THz, the frequency in a sine-shaped well of the limiting hop's r²SCAN height, length and mass. That leaves out the entropy and the number of equivalent hops, which can add two or more decades, and an error of 0.1 eV is 0.75 decades at 400 °C.", "one interstitial's passages over the highest saddle": {"100 °C": {"r²SCAN": -19.3, "PBEsol": -22.5, "RPBE": -17.2, "optB86b-vdW": -20.3}, "400 °C": {"r²SCAN": -4.9, "PBEsol": -6.7, "RPBE": -3.8, "optB86b-vdW": -5.4}, "800 °C": {"r²SCAN": 1.8, "PBEsol": 0.7, "RPBE": 2.5, "optB86b-vdW": 1.4}}}, "the lowest form, in r²SCAN": {"form": "The guest lies off the sites, 1.7 Å from the nearest.", "guest's nearest atoms' distances, Å": {"N": [2.19, 2.19, 2.21], "Ta": [2.25, 2.25, 2.26, 2.63, 2.82, 2.82]}, "guest's Bader charge, e": 0.07, "guest's Bader volume, Å³": 10.3, "guest's moment, μB": 0.0, "relaxation volume, Å³": 12.8, "atoms around the guest (x y z from it, Å)": "N -0.59 1.47 -1.51; N 1.47 -0.59 -1.51; N 1.52 1.52 0.52; Ta 2.00 -0.75 0.68; Ta -0.75 2.00 0.68; Ta -0.84 -0.83 -1.93; Ta -0.55 -0.55 2.51; Ta -0.54 -2.72 0.48; Ta -2.72 -0.54 0.49; Ta 1.58 1.58 -1.78; N 1.68 -0.61 2.74; N -0.61 1.68 2.74; N 1.66 -2.82 0.51; N -2.83 1.66 0.51; N -0.58 -2.88 -1.66; N -2.88 -0.58 -1.65"}, "the highest saddle, in r²SCAN": {"on a hop in which": "the guest moves 1.3 Å", "guest's nearest atoms' distances, Å": {"N": [1.82, 1.92], "Ta": [2.07, 2.29]}, "guest's Bader charge, e": 0.26, "guest's Bader volume, Å³": 9.7, "guest's moment, μB": 0.0, "relaxation volume, Å³": 19.8, "atoms around the guest (x y z from it, Å)": "N -1.44 0.24 1.09; N 1.05 0.26 -1.59; Ta 1.57 0.56 1.23; Ta -1.21 0.43 -1.90; Ta -1.31 -1.98 0.83; Ta 1.08 -1.92 -1.23; N -1.16 -1.81 -1.35; Ta -1.11 2.39 0.79; Ta 1.01 2.38 -1.16; N -1.17 2.56 -1.41; N 1.00 0.34 3.14; Ta -1.18 0.30 3.21"}, "path": {"about": "Energies here are r²SCAN's with the quicker settings, over form A, which is the lowest with the final ones. These hops can be repeated without end, and each round advances the guest by 4.38 Å along [1 0 0] on average.", "forms": {"A": {"energy, eV": 0.0, "form": "The guest lies off the sites, 1.7 Å from the nearest."}, "B": {"energy, eV": 0.55, "form": "The guest lies off the sites, 1.99 Å from the nearest."}, "C": {"energy, eV": 1.83, "form": "The guest lies off the sites, 1.13 Å from the nearest. Empty or shared site: Ta (1.1 Å from the guest). An atom of Ta (2.1 Å from the guest) lies off the sites, 2.02 Å from an atom of N."}, "D": {"energy, eV": 0.69, "form": "The guest lies off the sites, 1.18 Å from the nearest. Empty or shared site: Ta (1.2 Å from the guest). An atom of Ta (2.2 Å from the guest) lies off the sites, 2.1 Å from an atom of N."}}, "hops": [{"from": "A", "to": "B", "in which": "the guest moves 0.98 Å", "top, eV": 0.73}, {"from": "B", "to": "A", "in which": "the guest moves 0.98 Å", "top, eV": 0.73}, {"from": "A", "to": "C", "in which": "the guest moves 0.93 Å", "top, eV": 1.83}, {"from": "C", "to": "D", "in which": "the guest moves 1.3 Å", "top, eV": 2.45}, {"from": "D", "to": "D", "in which": "the guest moves 1.32 Å", "top, eV": 1.46}, {"from": "D", "to": "C", "in which": "the guest moves 1.3 Å", "top, eV": 2.45}, {"from": "C", "to": "A", "in which": "the guest moves 0.93 Å", "top, eV": 1.83}]}, "notes_on_the_results": {"doubts": ["In r²SCAN this ideal crystal would gain by forming vacancies at any chemical potentials, so a real one probably differs from it, and nothing is given for an equilibrium.", "The search stopped with hops still untried that might give a lower path."]}, "run_times": ["r²SCAN relaxation of the perfect supercell, in our DFT code (112 atoms): 73 s on 16 vCPUs (AMD EPYC).", "r²SCAN single points at the full cutoff, on the fine mesh with a search for lower electronic states, and on the coarse mesh, in our DFT code (112 atoms): 1,028 s on 16 vCPUs (AMD EPYC).", "single points in PBEsol, RPBE, optB86b-vdW, in our DFT code (112 atoms): 108 s on 8 vCPUs (AMD EPYC).", "relaxations of a reference crystal or molecule in each functional, in our DFT code, 8 runs (1 to 7 atoms): 5 to 128 s each on 8 vCPUs (AMD EPYC).", "a search for forms and paths with the learned potential PET-MAD-S 1.6, which only proposes structures, 2 runs (113 atoms): 2,972 to 3,732 s each on 8 vCPUs (AMD EPYC, Intel Xeon).", "a stretch of the search for the lowest path, which is many r²SCAN relaxations and elastic bands, in our DFT code, 2 runs (113 atoms): 557 to 1,295 s each on one H100.", "r²SCAN single points at the full cutoff, on the fine mesh with a search for lower electronic states, and on the coarse mesh, in our DFT code, 2 runs (113 atoms): 34 to 37 s each on one H100.", "single points in PBEsol, RPBE, optB86b-vdW, in our DFT code (113 atoms): 16 s on one H100."]}